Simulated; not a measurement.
{"material": "P-3m1 Ta₂C(01-11) on I4mm BaSrTi₂O₆(100) [perovskite (110)]", "family": "metals on semiconductors and insulators", "design": {"substrate": "BaSrTi2O6", "film": "Ta2C", "fit": 1}, "method": "One abrupt interface between two stoichiometric slabs in vacuum, at 0 K, with the film strained to the substrate. Indices are on the axes of each space group's standard setting. Each crystal was relaxed beforehand in r²SCAN+rVV10 in VASP. The learned potential PET-MAD ranked its faces and endings, and with D3 chose the arrangement, and but for magnetic metals and some other magnets set the film's thinning and inner displacements and each slab's far face, which DFT holds as they are. r²SCAN+rVV10 in our DFT code (PAW, 480 eV, dipole correction) relaxed up to 6 Å on each side of the interface, and the same atoms of each slab alone, for up to three pairs of endings. The values are those of the pair with the highest work of separation less the cost of its two cuts, which is the potential's less what the bare slabs gain in DFT. Band edges are those of the unstrained bulk crystals in HSE06, plus any spin–orbit shift from r²SCAN in VASP, lined up by the atoms' potentials in each slab's middle, and followed to the interface along any field there.", "check_against_measurements": {"summary": "The barriers were compared with published measurements on 249 pairs, whatever face was measured and with a pair's two barriers related by its measured gap, and were 0.45 eV off for electrons and 0.53 for holes (root mean square), with the largest misses on wide gaps. Their differences between two substrates under one metal beat predicting none, though for electrons only narrowly without the gaps of over 5 eV, but those between two metals on one substrate didn't: they were 0.44 eV off against 0.38, though 70% of those measured at 0.2 eV or more had the right sign. The works were compared with those of 62 pairs, mostly from liquid drops on ceramics or glass and then raised by 28% (the median by which the solid metals' calculated surface energies exceed their liquids' measured surface tensions), and were 0.76 J/m² too high on average, most of all on nitrides, SiC and diamond, and their differences were worse than predicting none (1.04 against 0.54 J/m²). The dipole is unchecked. Where two metals' barriers were calculated to differ by 0.65 eV or more, the measured difference was typically a third of that, so a ranking of metals is the calculation's, and may not hold in real contacts. The 25 electron barriers that were calculated at 0.6 eV or less, with 1.5 eV or more for holes, were 0.5 eV too low on average. About a fifth of the library was added after this comparison: most of its magnets, ordered alloys and semimetals, every crystal of over 24 atoms, and those with Pr, Nd or a noble gas. Eleven electron barriers with those metals, seven of them Cr's, were then 0.77 eV off, or 0.43 without Cr on BN, which was 2.2 eV too low. Three more were stopped unfinished.", "properties": {"electron barrier": {"bar": "missed, with an error in a change of substrate of 0.63 eV, against a bar of 0.40 and 1.31 for predicting no change", "least_change_taken_as_resolved": "0.65 eV"}, "hole barrier": {"bar": "missed, with an error in a change of substrate of 0.80 eV, against a bar of 0.40 and 1.71 for predicting no change", "least_change_taken_as_resolved": "0.8 eV"}}, "failed": {"a barrier's change between two metals on one substrate": "an error of 0.44 eV, against a bar of 0.40 and 0.38 for predicting no change", "work of separation": "an error in a change of 1.04 J/m², against a bar of 0.45 and 0.54 for predicting no change"}}, "known_limit": "Against measurements of liquid metals on crystals with a gap, this method's works of separation did worse than predicting no change. They are those of ideal, clean faces, and can be many times the measured ones, above all on diamond, SiC and nitrides. Our DFT code often warns that a k-mesh, which is shifted off Γ, lacks the crystal's symmetry. For 107 bulk crystals with that warning, the HSE06 gaps were within 0.1 eV of VASP's. Its effect on the slabs is untested.", "warnings": ["BaSrTi₂O₆ is a small ordered cell, which stands for a crystal whose mixed atoms are usually disordered. Its gap and band edges may differ from a random one's by a few tenths of an eV.", "Nothing tests how far the two crystals would react in time, or whether this interface could be grown. Other faces, endings or oxygen contents can give very different values."], "caution": "Some of these results are doubtful; see the notes after them.", "substrate": {"formula": "BaSrTi2O6", "space_group": "I4mm", "lattice_lengths_A": [5.577, 5.577, 7.928], "face": "(100)", "cells_in_the_ending": 1, "outer_planes_before_relaxing": "O₂, BaSrTi₂O₂ at 1.4 Å, O₄ at 2.8 Å (the cut goes through a plane of O₄, and leaves it partly filled, with O₂)", "on_the_relaxed_bare_face": "each element's outermost atom lies at a depth of 0.0 Å for O, 0.9 Å for Ba, 1.1 Å for Sr and 1.2 Å for Ti", "hse06_gap_eV": 3.31, "r2scan_rvv10_gap_without_spin_orbit_coupling_eV": 2.23, "spin_orbit_coupling_included": true, "bare_ionisation_energy_eV": 7.02, "bare_electron_affinity_eV": 3.72}, "film": {"formula": "Ta2C", "space_group": "P-3m1", "lattice_lengths_A": [3.103, 3.103, 4.935], "face": "(01-11)", "cells_in_the_ending": 1, "outer_planes_before_relaxing": "TaC, Ta at 0.4 Å, TaC at 2.5 Å, Ta at 2.7 Å", "on_the_relaxed_bare_face": "each element's outermost atom lies at a depth of 0.0 Å for C and 0.1 Å for Ta", "note": "The lattice lengths are the unstrained crystal's, and the bare levels the strained film's.", "bare_work_function_eV": 4.56}, "fit": "5 cells of Ta₂C(01-11) on 2 of BaSrTi₂O₆(100), with [5-1-4-3] along [011], in 88.4 Å² and 215 atoms; the film is strained by +2.2% and −0.8% in the plane and −0.2% along its normal", "values": {"electron_barrier_eV": 0.02, "hole_barrier_eV": 3.29, "work_of_separation_J_per_m2": 1.95, "shortest_distance_across_A": 2.0, "interface_dipole_eV": 0.83}, "standard_errors": {"electron_barrier_eV": 0.2, "hole_barrier_eV": 0.2, "interface_dipole_eV": 0.2}, "definitions": {"electron_barrier_eV": "The substrate's conduction edge less the Fermi level.", "hole_barrier_eV": "The Fermi level less the substrate's valence edge.", "work_of_separation_J_per_m2": "The energy to part the interface into two relaxed slabs, with the film still strained.", "shortest_distance_across_A": "The shortest distance between an atom of the substrate and one of the film.", "interface_dipole_eV": "How far joining raises the film's levels against the substrate's, from where a common vacuum level puts them.", "standard_errors": "Rough allowances for tied endings, a field in a slab, charge in r²SCAN's bands or a semimetal's gap on the k-mesh. They aren't statistical, and leave out the method's own error."}, "search": ["the learned potential PET-MAD, with D3's dispersion, relaxed 32 placings, and has a work of separation of 2.24 J/m² for this one", "BaSrTi₂O₆ ends, before relaxing and in one cell of its face, in O₂, BaSrTi₂O₂ at 1.4 Å, O₄ at 2.8 Å (the cut goes through a plane of O₄, and leaves it partly filled, with O₂)", "Ta₂C ends, before relaxing and in one cell of its face, in TaC, Ta at 0.4 Å, TaC at 2.5 Å, Ta at 2.7 Å", "BaSrTi₂O₆'s indices are on its ordered cell's axes, and its (100) is the (110) face of its parent perovskite"], "other_endings": [], "bonding": "shortest distance across 2.00 Å (Ta–O, the film's atom first); contacts within 1.17 times their covalent radii and 0.7 Å of both atoms' shortest: Ta–O 11.3 per nm² at 2.00–2.39 Å, C–Ba 2.3 per nm² at 3.02–3.14 Å, Ta–Ti 1.1 per nm² at 3.14 Å, Ta–Ba 1.1 per nm² at 3.47 Å, Ta–Sr 1.1 per nm² at 3.56 Å", "structure": {"cell_A": [[5.577, 7.928, 0.0], [-5.577, 7.928, 0.0], [0.0, 0.0, 44.8]], "symbols": "O O Ba Sr Ti Ti O O O O O O Ba Sr Ti Ti O O O O O O Ba Sr Ti Ti O O O O O O Ba Sr Ti Ti O O O O O O Ba Sr Ti Ti O O O O O O Ba Sr Ti Ti O O O O O O Ba Sr Ti Ti O O O O O O Ba Sr Ti Ti O O O O O O Ba Sr Ti Ti O O O O O O Ba Sr Ti Ti O O O O O O Ba Sr Ti Ti O O O O O O Ba Sr Ti Ti O O O O O O Ba Sr Ti Ti O O O O O O Ba Sr Ti Ti O O O O Ta C Ta Ta C Ta Ta C Ta Ta C Ta Ta C Ta Ta C Ta Ta C Ta Ta C Ta Ta C Ta Ta C Ta Ta C Ta Ta C Ta Ta C Ta Ta C Ta Ta C Ta Ta C Ta Ta C Ta Ta C Ta Ta C Ta Ta C Ta Ta C Ta Ta C Ta Ta C Ta Ta C Ta Ta C Ta", "substrate_atoms": 140, "positions_from_the_learned_potential_A": [[1.21, 2.05, 7.23], [-1.24, 13.71, 7.23], [-0.0, 7.88, 8.15], [-0.03, 3.92, 8.4], [3.04, 5.9, 8.4], [-3.07, 9.89, 8.39], [2.77, 7.87, 8.28], [-2.77, 11.82, 8.39], [4.06, 5.95, 9.89], [1.21, 5.86, 9.59], [-4.08, 9.79, 9.88], [-1.24, 9.83, 9.61], [-2.8, 11.86, 11.16], [2.8, 7.92, 11.15], [-0.06, 1.98, 11.12], [0.05, 5.98, 11.11], [-0.01, 3.87, 11.11], [0.02, 7.84, 11.12], [-4.18, 9.84, 12.52], [-1.4, 9.84, 12.52], [-1.39, 13.8, 12.53], [1.39, 5.87, 12.53], [-0.0, 7.89, 13.92], [0.0, 3.95, 13.92], [2.79, 5.95, 13.92], [-2.79, 9.91, 13.92], [2.79, 7.84, 13.92], [-2.79, 11.81, 13.92], [-1.39, 13.8, 15.31], [1.39, 5.87, 15.31], [-4.18, 9.84, 15.31], [-1.4, 9.84, 15.31], [-2.79, 11.86, 16.71], [2.79, 7.92, 16.71], [0.0, 1.98, 16.71], [0.0, 5.95, 16.71], [0.0, 3.88, 16.71], [-0.0, 7.84, 16.71], [-4.18, 9.84, 18.1], [-1.4, 9.84, 18.1], [-1.39, 13.8, 18.1], [1.39, 5.87, 18.1], [-0.0, 7.89, 19.49], [-0.0, 3.95, 19.49], [2.79, 5.95, 19.49], [-2.79, 9.91, 19.49], [2.79, 7.84, 19.49], [-2.79, 11.81, 19.49], [4.14, 5.91, 20.98], [1.35, 5.91, 20.87], [-4.15, 9.82, 20.93], [-1.4, 9.82, 20.97], [-2.77, 11.84, 22.24], [2.8, 7.97, 22.25], [-0.07, 1.95, 22.27], [0.08, 5.9, 22.23], [0.05, 3.93, 22.26], [-0.07, 7.87, 22.42], [-4.19, 9.88, 23.77], [-1.39, 9.95, 23.9], [-1.32, 13.7, 23.91], [1.53, 5.95, 23.56], [0.0, 7.84, 25.13], [0.3, 3.96, 24.94], [2.82, 6.28, 25.04], [-2.8, 9.6, 24.98], [2.8, 8.06, 24.96], [-3.09, 11.13, 25.96], [1.38, 5.79, 26.05], [-2.45, 8.88, 26.94], [1.21, 9.98, 7.23], [-1.24, 5.78, 7.23], [-0.0, 15.81, 8.15], [-0.03, 11.84, 8.4], [-2.54, 5.9, 8.4], [2.51, 9.89, 8.39], [-2.81, 7.87, 8.28], [2.8, 11.82, 8.39], [-1.52, 5.95, 9.89], [1.21, 13.79, 9.59], [1.5, 9.79, 9.88], [-1.24, 1.91, 9.61], [2.77, 11.86, 11.16], [-2.78, 7.92, 11.15], [-0.06, 9.91, 11.12], [0.05, 13.91, 11.11], [-0.01, 11.8, 11.11], [0.02, 15.77, 11.12], [1.4, 9.84, 12.52], [4.18, 9.84, 12.52], [-1.39, 5.87, 12.53], [1.39, 13.8, 12.53], [-0.0, 15.82, 13.92], [-0.0, 11.88, 13.92], [-2.79, 5.95, 13.92], [2.79, 9.91, 13.92], [-2.79, 7.84, 13.92], [2.79, 11.81, 13.92], [-1.39, 5.87, 15.31], [1.39, 13.8, 15.31], [1.4, 9.84, 15.31], [4.18, 9.84, 15.31], [2.79, 11.86, 16.71], [-2.79, 7.92, 16.71], [0.0, 9.91, 16.71], [-0.0, 13.88, 16.71], [-0.0, 11.81, 16.71], [0.0, 15.77, 16.71], [1.4, 9.84, 18.1], [4.18, 9.84, 18.1], [-1.39, 5.87, 18.1], [1.39, 13.8, 18.1], [-0.0, 15.82, 19.49], [0.0, 11.88, 19.49], [-2.79, 5.95, 19.49], [2.79, 9.91, 19.49], [-2.79, 7.84, 19.49], [2.79, 11.81, 19.49], [-1.43, 5.92, 20.99], [1.37, 13.82, 20.95], [1.42, 9.81, 20.99], [4.2, 9.85, 20.88], [2.79, 11.82, 22.26], [-2.81, 7.9, 22.13], [0.06, 9.86, 22.31], [-0.0, 13.82, 22.27], [-0.04, 11.82, 22.27], [0.0, 15.76, 22.37], [1.31, 9.98, 23.86], [4.15, 9.89, 23.58], [-1.33, 5.62, 23.97], [1.34, 13.65, 23.79], [-0.05, 0.08, 25.06], [-0.09, 11.82, 24.93], [-2.82, 5.84, 24.97], [2.86, 10.08, 25.31], [-2.86, 7.71, 24.74], [2.23, 11.91, 25.68], [-2.38, 6.03, 26.88], [-1.05, 2.42, 26.05], [-0.61, 1.03, 37.53], [0.82, 8.96, 37.57], [2.3, 10.55, 37.26], [0.66, 8.96, 35.28], [2.18, 10.55, 35.15], [3.7, 8.96, 34.96], [1.93, 10.56, 32.99], [3.45, 8.95, 32.79], [-0.6, 2.6, 32.59], [3.22, 8.96, 30.62], [-0.86, 2.6, 30.41], [0.69, 10.57, 30.27], [-1.02, 2.52, 28.1], [0.46, 4.16, 28.07], [1.91, 8.95, 28.03], [-0.61, 13.72, 37.53], [0.82, 5.79, 37.57], [2.3, 7.38, 37.26], [0.66, 5.79, 35.28], [2.18, 7.37, 35.15], [3.7, 5.79, 34.96], [1.93, 7.38, 32.99], [3.45, 5.78, 32.79], [4.98, 7.35, 32.59], [3.19, 5.79, 30.65], [4.73, 7.36, 30.42], [0.67, 7.36, 30.31], [4.55, 7.31, 28.33], [0.47, 0.97, 28.02], [1.9, 5.81, 27.95], [-0.61, 10.55, 37.53], [0.82, 2.62, 37.57], [2.3, 4.21, 37.26], [0.66, 2.62, 35.28], [2.18, 4.2, 35.15], [-1.88, 10.54, 34.96], [1.93, 4.21, 32.99], [-2.13, 10.54, 32.79], [-0.6, 12.11, 32.59], [-2.38, 10.54, 30.61], [-0.85, 12.14, 30.42], [0.67, 4.14, 30.27], [-1.0, 12.17, 28.36], [0.46, 13.72, 27.95], [-3.64, 10.53, 27.87], [-0.61, 7.38, 37.53], [-4.75, 7.38, 37.57], [-3.27, 8.96, 37.26], [-4.91, 7.38, 35.28], [-3.4, 8.96, 35.15], [-1.88, 7.37, 34.96], [-3.65, 8.97, 32.99], [-2.13, 7.37, 32.79], [-0.6, 8.94, 32.59], [-2.38, 7.36, 30.6], [-0.83, 8.96, 30.46], [0.65, 1.03, 30.26], [-0.97, 9.02, 28.37], [0.45, 10.56, 27.97], [-3.64, 7.37, 27.98], [-0.61, 4.21, 37.53], [0.82, 12.13, 37.57], [-3.27, 5.79, 37.26], [0.66, 12.13, 35.28], [-3.4, 5.79, 35.15], [-1.88, 4.2, 34.96], [-3.65, 5.8, 32.99], [-2.13, 4.2, 32.79], [-0.6, 5.77, 32.59], [-2.36, 4.17, 30.59], [-0.84, 5.77, 30.45], [0.68, 13.71, 30.26], [-0.96, 5.74, 28.35], [0.44, 7.4, 28.1], [1.91, 12.13, 27.79]], "relaxed_positions_A": [[1.21, 2.05, 7.23], [-1.24, 13.71, 7.23], [-0.0, 7.88, 8.15], [-0.03, 3.92, 8.4], [3.04, 5.9, 8.4], [-3.07, 9.89, 8.39], [2.77, 7.87, 8.28], [-2.77, 11.82, 8.39], [4.06, 5.95, 9.89], [1.21, 5.86, 9.59], [-4.08, 9.79, 9.88], [-1.24, 9.83, 9.61], [-2.8, 11.86, 11.16], [2.8, 7.92, 11.15], [-0.06, 1.98, 11.12], [0.05, 5.98, 11.11], [-0.01, 3.87, 11.11], [0.02, 7.84, 11.12], [-4.18, 9.84, 12.52], [-1.4, 9.84, 12.52], [-1.39, 13.8, 12.53], [1.39, 5.87, 12.53], [0.0, 7.89, 13.92], [0.0, 3.95, 13.92], [2.79, 5.95, 13.92], [-2.79, 9.91, 13.92], [2.79, 7.84, 13.92], [-2.79, 11.81, 13.92], [-1.39, 13.8, 15.31], [1.39, 5.87, 15.31], [-4.18, 9.84, 15.31], [-1.4, 9.84, 15.31], [-2.79, 11.86, 16.71], [2.79, 7.92, 16.71], [0.0, 1.98, 16.71], [0.0, 5.95, 16.71], [0.0, 3.88, 16.71], [0.0, 7.84, 16.71], [-4.18, 9.84, 18.1], [-1.4, 9.84, 18.1], [-1.39, 13.8, 18.1], [1.39, 5.87, 18.1], [0.0, 7.89, 19.49], [0.0, 3.95, 19.49], [2.79, 5.95, 19.49], [-2.79, 9.91, 19.49], [2.79, 7.84, 19.49], [-2.79, 11.81, 19.49], [4.13, 5.91, 21.0], [1.33, 5.91, 20.87], [-4.17, 9.82, 20.94], [-1.41, 9.82, 20.98], [-2.78, 11.83, 22.23], [2.79, 7.97, 22.22], [-0.07, 1.94, 22.27], [0.05, 5.9, 22.21], [0.03, 3.93, 22.26], [-0.07, 7.87, 22.44], [-4.19, 9.86, 23.76], [-1.4, 9.94, 23.92], [-1.33, 13.68, 23.93], [1.52, 5.93, 23.56], [-0.0, 7.83, 25.16], [0.27, 3.96, 24.92], [2.77, 6.25, 24.96], [-2.83, 9.58, 24.97], [2.78, 8.05, 24.94], [-3.19, 11.09, 25.94], [1.4, 5.77, 26.06], [-2.37, 8.9, 26.97], [1.21, 9.98, 7.23], [-1.24, 5.78, 7.23], [-0.0, 15.81, 8.15], [-0.03, 11.84, 8.4], [-2.54, 5.9, 8.4], [2.51, 9.89, 8.39], [-2.81, 7.87, 8.28], [2.8, 11.82, 8.39], [-1.52, 5.95, 9.89], [1.21, 13.79, 9.59], [1.5, 9.79, 9.88], [-1.24, 1.91, 9.61], [2.77, 11.86, 11.16], [-2.78, 7.92, 11.15], [-0.06, 9.91, 11.12], [0.05, 13.91, 11.11], [-0.01, 11.8, 11.11], [0.02, 15.77, 11.12], [1.4, 9.84, 12.52], [4.18, 9.84, 12.52], [-1.39, 5.87, 12.53], [1.39, 13.8, 12.53], [0.0, 15.82, 13.92], [0.0, 11.88, 13.92], [-2.79, 5.95, 13.92], [2.79, 9.91, 13.92], [-2.79, 7.84, 13.92], [2.79, 11.81, 13.92], [-1.39, 5.87, 15.31], [1.39, 13.8, 15.31], [1.4, 9.84, 15.31], [4.18, 9.84, 15.31], [2.79, 11.86, 16.71], [-2.79, 7.92, 16.71], [0.0, 9.91, 16.71], [0.0, 13.88, 16.71], [0.0, 11.81, 16.71], [0.0, 15.77, 16.71], [1.4, 9.84, 18.1], [4.18, 9.84, 18.1], [-1.39, 5.87, 18.1], [1.39, 13.8, 18.1], [0.0, 15.82, 19.49], [0.0, 11.88, 19.49], [-2.79, 5.95, 19.49], [2.79, 9.91, 19.49], [-2.79, 7.84, 19.49], [2.79, 11.81, 19.49], [-1.44, 5.92, 20.99], [1.37, 13.83, 20.96], [1.41, 9.81, 21.0], [4.19, 9.84, 20.89], [2.78, 11.82, 22.25], [-2.83, 7.89, 22.12], [0.04, 9.86, 22.31], [-0.02, 13.81, 22.27], [-0.05, 11.81, 22.27], [-0.02, 15.77, 22.4], [1.31, 10.01, 23.9], [4.15, 9.92, 23.63], [-1.37, 5.63, 23.98], [1.33, 13.61, 23.83], [-0.11, 0.09, 25.11], [-0.11, 11.79, 24.98], [-2.84, 5.82, 25.0], [2.85, 10.07, 25.28], [-2.92, 7.69, 24.81], [2.24, 11.9, 25.74], [-2.35, 6.03, 26.93], [-1.07, 2.47, 26.11], [-0.49, 1.07, 37.58], [0.95, 9.0, 37.61], [2.42, 10.59, 37.3], [0.78, 9.0, 35.33], [2.3, 10.58, 35.2], [3.82, 9.0, 35.01], [2.05, 10.59, 33.03], [3.57, 8.99, 32.83], [-0.48, 2.63, 32.63], [3.32, 9.01, 30.67], [-0.74, 2.63, 30.45], [0.8, 10.6, 30.31], [-0.94, 2.55, 28.15], [0.5, 4.21, 28.1], [1.99, 8.96, 28.09], [-0.49, 13.76, 37.58], [0.95, 5.83, 37.61], [2.42, 7.42, 37.3], [0.78, 5.83, 35.33], [2.3, 7.41, 35.2], [3.82, 5.82, 35.01], [2.05, 7.42, 33.03], [3.57, 5.82, 32.83], [5.1, 7.39, 32.63], [3.3, 5.83, 30.7], [4.85, 7.4, 30.49], [0.77, 7.37, 30.34], [4.6, 7.35, 28.4], [0.53, 1.02, 28.04], [1.99, 5.82, 27.97], [-0.49, 10.59, 37.58], [0.95, 2.66, 37.61], [2.42, 4.24, 37.3], [0.78, 2.66, 35.33], [2.3, 4.24, 35.2], [-1.76, 10.58, 35.01], [2.05, 4.25, 33.03], [-2.0, 10.58, 32.83], [-0.48, 12.15, 32.63], [-2.27, 10.59, 30.69], [-0.73, 12.17, 30.5], [0.79, 4.18, 30.31], [-0.95, 12.21, 28.41], [0.52, 13.74, 27.99], [-3.55, 10.59, 27.89], [-0.49, 7.41, 37.58], [-4.63, 7.41, 37.61], [-3.15, 9.0, 37.3], [-4.79, 7.42, 35.33], [-3.28, 9.0, 35.2], [-1.76, 7.41, 35.01], [-3.53, 9.01, 33.03], [-2.0, 7.41, 32.83], [-0.48, 8.98, 32.63], [-2.27, 7.41, 30.67], [-0.72, 8.99, 30.51], [0.78, 1.07, 30.29], [-0.93, 9.05, 28.42], [0.48, 10.58, 27.98], [-3.57, 7.41, 28.03], [-0.49, 4.24, 37.58], [0.95, 12.17, 37.61], [-3.15, 5.83, 37.3], [0.78, 12.17, 35.33], [-3.28, 5.83, 35.2], [-1.76, 4.24, 35.01], [-3.53, 5.84, 33.03], [-2.0, 4.23, 32.83], [-0.48, 5.81, 32.63], [-2.25, 4.2, 30.65], [-0.73, 5.8, 30.5], [0.81, 13.74, 30.29], [-0.94, 5.77, 28.41], [0.49, 7.42, 28.11], [1.96, 12.14, 27.82]], "largest_force_eV_per_A": 0.039}, "notes_on_the_results": {"warnings": ["BaSrTi₂O₆'s bare levels, and so the dipole, are those of its partly filled plane, and may be far from a real surface's. So may the line-up, where the crystals hardly bond.", "The Fermi level has reached r²SCAN's own conduction band, whose carriers hold it back, so the barriers are less sure. The edges are read just behind the relaxed atoms.", "The joined cell has rearranged, moving an atom of O in BaSrTi₂O₆ by 1.9 Å, and another search could end elsewhere.", "The crystals have begun to react or mix, and the values include that. These atoms have lost at least half of their shortest bonds to their own crystal, and are bonded to the other: 1 O of BaSrTi₂O₆ (from Ti to Ta)."]}, "run_times": ["structure search with the learned potential PET-MAD and D3 (215 atoms): 574 s on 16 vCPUs (AMD EPYC).", "r²SCAN+rVV10 potentials and edges of a bulk crystal in our DFT code (10 atoms): 10 s on 16 vCPUs (AMD EPYC).", "HSE06 band edges of a bulk crystal in our DFT code (10 atoms): 11 s on 16 vCPUs (AMD EPYC).", "r²SCAN+rVV10 relaxation of a slab in our DFT code, 3 runs (75 to 215 atoms): 74 to 872 s each on 16 vCPUs (Intel Xeon).", "r²SCAN+rVV10 single point of a slab in our DFT code (215 atoms): 267 s on 60 vCPUs (AMD EPYC).", "r²SCAN+rVV10 single point of a slab in our DFT code, 2 runs (75 to 140 atoms): 129 to 276 s each on 16 vCPUs (Intel Xeon)."]}